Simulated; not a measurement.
{"material": "R32 Ni₃Se₂(10-11) on Pnma Sb₂S₃(100)", "family": "metals on semiconductors and insulators", "design": {"substrate": "Sb2S3", "film": "Ni3Se2", "fit": 1}, "method": "One abrupt interface between two stoichiometric slabs in vacuum, at 0 K, with the film strained to the substrate. Indices are on the axes of each space group's standard setting. Each crystal was relaxed beforehand in r²SCAN+rVV10 in VASP. The learned potential PET-MAD ranked its faces and endings, and with D3 chose the arrangement, and but for magnetic metals and some other magnets set the film's thinning and inner displacements and each slab's far face, which DFT holds as they are. r²SCAN+rVV10 in our DFT code (PAW, 480 eV, dipole correction) relaxed up to 6 Å on each side of the interface, and the same atoms of each slab alone, for up to three pairs of endings. The values are those of the pair with the highest work of separation less the cost of its two cuts, which is the potential's less what the bare slabs gain in DFT. Band edges are those of the unstrained bulk crystals in HSE06, plus any spin–orbit shift from r²SCAN in VASP, lined up by the atoms' potentials in each slab's middle, and followed to the interface along any field there.", "check_against_measurements": {"summary": "The barriers were compared with published measurements on 249 pairs, whatever face was measured and with a pair's two barriers related by its measured gap, and were 0.45 eV off for electrons and 0.53 for holes (root mean square), with the largest misses on wide gaps. Their differences between two substrates under one metal beat predicting none, though for electrons only narrowly without the gaps of over 5 eV, but those between two metals on one substrate didn't: they were 0.44 eV off against 0.38, though 70% of those measured at 0.2 eV or more had the right sign. The works were compared with those of 62 pairs, mostly from liquid drops on ceramics or glass and then raised by 28% (the median by which the solid metals' calculated surface energies exceed their liquids' measured surface tensions), and were 0.76 J/m² too high on average, most of all on nitrides, SiC and diamond, and their differences were worse than predicting none (1.04 against 0.54 J/m²). The dipole is unchecked. Where two metals' barriers were calculated to differ by 0.65 eV or more, the measured difference was typically a third of that, so a ranking of metals is the calculation's, and may not hold in real contacts. The 25 electron barriers that were calculated at 0.6 eV or less, with 1.5 eV or more for holes, were 0.5 eV too low on average. About a fifth of the library was added after this comparison: most of its magnets, ordered alloys and semimetals, every crystal of over 24 atoms, and those with Pr, Nd or a noble gas. Eleven electron barriers with those metals, seven of them Cr's, were then 0.77 eV off, or 0.43 without Cr on BN, which was 2.2 eV too low. Three more were stopped unfinished.", "properties": {"electron barrier": {"bar": "missed, with an error in a change of substrate of 0.63 eV, against a bar of 0.40 and 1.31 for predicting no change", "least_change_taken_as_resolved": "0.65 eV"}, "hole barrier": {"bar": "missed, with an error in a change of substrate of 0.80 eV, against a bar of 0.40 and 1.71 for predicting no change", "least_change_taken_as_resolved": "0.8 eV"}}, "failed": {"a barrier's change between two metals on one substrate": "an error of 0.44 eV, against a bar of 0.40 and 0.38 for predicting no change", "work of separation": "an error in a change of 1.04 J/m², against a bar of 0.45 and 0.54 for predicting no change"}}, "known_limit": "Against measurements of liquid metals on crystals with a gap, this method's works of separation did worse than predicting no change. They are those of ideal, clean faces, and can be many times the measured ones, above all on diamond, SiC and nitrides.", "warnings": ["Nothing tests how far the two crystals would react in time, or whether this interface could be grown. Other faces, endings or oxygen contents can give very different values."], "substrate": {"formula": "Sb2S3", "space_group": "Pnma", "lattice_lengths_A": [11.443, 3.839, 11.22], "face": "(100)", "cells_in_the_ending": 1, "outer_planes_before_relaxing": "S, SbS at 0.8 Å, SbS at 1.9 Å, SbS at 2.8 Å", "on_the_relaxed_bare_face": "each element's outermost atom lies at a depth of 0.0 Å for S and 0.7 Å for Sb", "hse06_gap_eV": 1.78, "r2scan_rvv10_gap_without_spin_orbit_coupling_eV": 1.47, "spin_orbit_coupling_included": true, "bare_ionisation_energy_eV": 5.78, "bare_electron_affinity_eV": 4.0}, "film": {"formula": "Ni3Se2", "space_group": "R32", "lattice_lengths_A": [5.96, 5.96, 7.173], "face": "(10-11)", "cells_in_the_ending": 1, "outer_planes_before_relaxing": "NiSe, Ni at 1.1 Å, NiSe at 2.1 Å", "on_the_relaxed_bare_face": "each element's outermost atom lies at a depth of 0.0 Å for Se and 0.4 Å for Ni", "note": "The lattice lengths are the unstrained crystal's, and the bare levels the strained film's.", "bare_work_function_eV": 4.67}, "fit": "8 cells of Ni₃Se₂(10-11) on 3 of Sb₂S₃(100), with [10-1-2] along [001], in 129.2 Å² and 240 atoms; the film is strained by −3.4% and −4.8% in the plane and +4.3% along its normal", "values": {"electron_barrier_eV": 0.53, "hole_barrier_eV": 1.26, "work_of_separation_J_per_m2": 0.37, "shortest_distance_across_A": 2.25, "interface_dipole_eV": 0.15}, "standard_errors": {}, "definitions": {"electron_barrier_eV": "The substrate's conduction edge less the Fermi level.", "hole_barrier_eV": "The Fermi level less the substrate's valence edge.", "work_of_separation_J_per_m2": "The energy to part the interface into two relaxed slabs, with the film still strained.", "shortest_distance_across_A": "The shortest distance between an atom of the substrate and one of the film.", "interface_dipole_eV": "How far joining raises the film's levels against the substrate's, from where a common vacuum level puts them."}, "search": ["the learned potential PET-MAD, with D3's dispersion, relaxed 32 placings, and has a work of separation of 0.50 J/m² for this one", "Sb₂S₃ ends, before relaxing and in one cell of its face, in S, SbS at 0.8 Å, SbS at 1.9 Å, SbS at 2.8 Å", "Ni₃Se₂ ends, before relaxing and in one cell of its face, in NiSe, Ni at 1.1 Å, NiSe at 2.1 Å", "Ni₃Se₂ is chiral, and the search may have laid it in either hand"], "other_endings": [], "bonding": "shortest distance across 2.25 Å (Ni–S, the film's atom first); contacts within 1.17 times their covalent radii and 0.7 Å of both atoms' shortest: Ni–S 2.3 per nm² at 2.25–2.35 Å, Ni–Sb 0.8 per nm² at 2.78 Å", "structure": {"cell_A": [[0.0, 11.22, 0.0], [-11.517, 0.0, 0.0], [0.0, 0.0, 50.4]], "symbols": "S Sb S S Sb Sb S S Sb S S Sb S S Sb Sb S S Sb S S Sb S S Sb Sb S S Sb S S Sb S S Sb Sb S S Sb S S Sb S S Sb Sb S S Sb S S Sb S S Sb Sb S S Sb S S Sb S S Sb Sb S S Sb S S Sb S S Sb Sb S S Sb S S Sb S S Sb Sb S S Sb S S Sb S S Sb Sb S S Sb S S Sb S S Sb Sb S S Sb S S Sb S S Sb Sb S S Sb S Se Ni Ni Ni Se Se Ni Ni Ni Se Se Ni Ni Ni Se Se Ni Ni Ni Se Se Ni Ni Ni Se Se Ni Ni Ni Se Se Ni Ni Ni Se Se Ni Ni Ni Se Se Ni Ni Ni Se Se Ni Ni Ni Se Se Ni Ni Ni Se Se Ni Ni Ni Se Se Ni Ni Ni Se Se Ni Ni Ni Se Se Ni Ni Ni Se Se Ni Ni Ni Se Se Ni Ni Ni Se Se Ni Ni Ni Se Se Ni Ni Ni Se Se Ni Ni Ni Se Se Ni Ni Ni Se Se Ni Ni Ni Se Se Ni Ni Ni Se Se Ni Ni Ni Se", "substrate_atoms": 120, "positions_from_the_learned_potential_A": [[-6.73, 2.08, 7.61], [-4.81, 0.43, 8.3], [-4.81, 4.95, 8.35], [-6.72, 9.77, 9.43], [-6.73, 3.83, 9.54], [-4.8, 7.6, 10.29], [-4.8, 1.31, 10.57], [-6.72, 6.25, 11.32], [-6.73, 10.8, 11.66], [-4.8, 9.02, 12.34], [-6.72, 3.47, 13.34], [-4.8, 5.22, 13.99], [-4.8, 0.68, 14.27], [-6.72, 6.98, 15.11], [-6.72, 1.95, 15.36], [-4.8, 9.27, 16.01], [-4.8, 4.24, 16.26], [-6.72, 10.54, 17.11], [-6.72, 6.0, 17.38], [-4.8, 7.75, 18.03], [-6.72, 2.14, 19.06], [-4.8, 0.39, 19.72], [-4.8, 4.93, 19.99], [-6.72, 9.85, 20.84], [-6.72, 3.66, 21.08], [-4.8, 7.56, 21.74], [-4.8, 1.37, 21.98], [-6.72, 6.29, 22.83], [-6.72, 10.83, 23.1], [-4.8, 9.08, 23.75], [-6.72, 3.43, 24.86], [-4.83, 5.31, 25.48], [-4.86, 0.63, 25.86], [-6.71, 6.97, 26.74], [-6.73, 2.01, 26.87], [-4.81, 9.53, 27.59], [-4.8, 4.26, 27.78], [-6.72, 10.52, 29.13], [-6.67, 5.77, 28.95], [-4.53, 7.67, 29.45], [-2.89, 2.08, 7.61], [-0.97, 0.43, 8.3], [-0.97, 4.95, 8.35], [-2.88, 9.77, 9.43], [-2.89, 3.83, 9.54], [-0.96, 7.6, 10.29], [-0.96, 1.31, 10.57], [-2.88, 6.25, 11.32], [-2.89, 10.8, 11.66], [-0.97, 9.02, 12.34], [-2.88, 3.47, 13.34], [-0.96, 5.22, 13.99], [-0.96, 0.68, 14.27], [-2.88, 6.98, 15.11], [-2.88, 1.95, 15.36], [-0.96, 9.27, 16.01], [-0.96, 4.24, 16.26], [-2.88, 10.54, 17.11], [-2.88, 6.0, 17.38], [-0.96, 7.75, 18.03], [-2.88, 2.14, 19.06], [-0.96, 0.39, 19.72], [-0.96, 4.93, 19.99], [-2.88, 9.85, 20.84], [-2.88, 3.66, 21.08], [-0.96, 7.56, 21.74], [-0.96, 1.37, 21.98], [-2.88, 6.29, 22.83], [-2.88, 10.83, 23.1], [-0.96, 9.08, 23.75], [-2.99, 3.48, 24.76], [-0.92, 5.2, 25.32], [-0.93, 0.83, 25.68], [-2.87, 6.95, 26.37], [-2.87, 2.05, 26.8], [-0.92, 9.55, 27.15], [-0.95, 4.12, 27.56], [-2.77, 10.65, 28.48], [-2.74, 6.03, 28.66], [-0.97, 7.85, 29.04], [-10.57, 2.08, 7.61], [-8.65, 0.43, 8.3], [-8.65, 4.95, 8.35], [-10.56, 9.77, 9.43], [-10.56, 3.83, 9.54], [-8.64, 7.6, 10.29], [-8.64, 1.31, 10.57], [-10.56, 6.25, 11.32], [-10.57, 10.8, 11.66], [-8.64, 9.02, 12.34], [-10.56, 3.47, 13.34], [-8.64, 5.22, 13.99], [-8.64, 0.68, 14.27], [-10.56, 6.98, 15.11], [-10.56, 1.95, 15.36], [-8.64, 9.27, 16.01], [-8.64, 4.24, 16.26], [-10.56, 10.54, 17.11], [-10.56, 6.0, 17.38], [-8.64, 7.75, 18.03], [-10.56, 2.14, 19.06], [-8.64, 0.39, 19.72], [-8.64, 4.93, 19.99], [-10.56, 9.85, 20.84], [-10.56, 3.66, 21.08], [-8.64, 7.56, 21.74], [-8.64, 1.37, 21.98], [-10.56, 6.29, 22.83], [-10.56, 10.83, 23.1], [-8.64, 9.08, 23.75], [-10.41, 3.47, 24.8], [-8.57, 5.3, 25.49], [-8.58, 0.61, 25.88], [-10.53, 6.93, 26.44], [-10.52, 2.02, 26.84], [-8.64, 9.44, 27.77], [-8.6, 4.28, 27.81], [-10.68, 10.63, 28.63], [-10.64, 6.01, 28.73], [-8.87, 7.63, 29.62], [-0.53, 4.64, 42.79], [-1.31, 1.11, 42.37], [-1.94, 3.28, 41.52], [-9.75, 2.48, 40.36], [-0.48, 1.92, 40.33], [-0.46, 4.54, 38.27], [-1.13, 1.11, 38.2], [-1.9, 3.21, 37.12], [-9.76, 2.49, 36.04], [-0.45, 1.88, 35.98], [-0.45, 4.47, 33.92], [-1.14, 1.12, 33.91], [-1.87, 3.1, 32.7], [-1.21, 5.28, 31.83], [-0.49, 1.79, 31.35], [-6.29, 4.64, 42.79], [-7.07, 1.11, 42.37], [-7.7, 3.28, 41.52], [-3.99, 2.48, 40.36], [-6.24, 1.92, 40.33], [-6.22, 4.54, 38.27], [-6.89, 1.11, 38.2], [-7.66, 3.21, 37.12], [-4.02, 2.49, 36.03], [-6.22, 1.87, 35.94], [-6.21, 4.48, 33.87], [-6.88, 1.11, 33.72], [-7.67, 3.18, 32.67], [-6.95, 5.28, 31.6], [-6.23, 1.82, 31.47], [-3.41, 1.83, 42.79], [-4.19, 9.52, 42.37], [-4.82, 0.47, 41.52], [-1.11, 10.89, 40.36], [-3.36, 10.34, 40.33], [-3.34, 1.73, 38.27], [-4.01, 9.53, 38.2], [-4.78, 0.4, 37.12], [-1.14, 10.91, 36.05], [-3.35, 10.28, 35.95], [-3.36, 1.69, 33.9], [-4.01, 9.49, 33.8], [-4.82, 0.33, 32.67], [-4.09, 2.45, 31.8], [-3.34, 10.23, 31.59], [-0.53, 10.25, 42.79], [-1.31, 6.72, 42.37], [-1.94, 8.89, 41.52], [-9.75, 8.09, 40.36], [-0.48, 7.53, 40.33], [-0.46, 10.15, 38.27], [-1.13, 6.72, 38.2], [-1.9, 8.82, 37.12], [-9.78, 8.11, 36.04], [-0.46, 7.48, 35.98], [-0.49, 10.13, 33.93], [-1.11, 6.69, 33.91], [-1.93, 8.76, 32.76], [-1.22, 10.92, 31.85], [-0.43, 7.4, 31.75], [-9.17, 1.83, 42.79], [-9.95, 9.52, 42.37], [-10.58, 0.47, 41.52], [-6.87, 10.89, 40.36], [-9.12, 10.34, 40.33], [-9.1, 1.73, 38.27], [-9.77, 9.53, 38.2], [-10.54, 0.4, 37.12], [-6.89, 10.92, 36.03], [-9.1, 10.29, 35.96], [-9.09, 1.71, 33.9], [-9.79, 9.53, 33.83], [-10.6, 0.41, 32.76], [-9.92, 2.5, 31.83], [-9.13, 10.29, 31.65], [-6.29, 10.25, 42.79], [-7.07, 6.72, 42.37], [-7.7, 8.89, 41.52], [-3.99, 8.09, 40.36], [-6.24, 7.53, 40.33], [-6.22, 10.15, 38.27], [-6.89, 6.72, 38.2], [-7.66, 8.82, 37.12], [-4.01, 8.1, 36.02], [-6.21, 7.48, 35.98], [-6.2, 10.15, 33.93], [-6.89, 6.69, 33.89], [-7.68, 8.87, 32.81], [-6.92, 10.85, 31.38], [-6.3, 7.43, 31.8], [-3.41, 7.44, 42.79], [-4.19, 3.91, 42.37], [-4.82, 6.08, 41.52], [-1.11, 5.28, 40.36], [-3.36, 4.73, 40.33], [-3.34, 7.34, 38.27], [-4.01, 3.92, 38.2], [-4.78, 6.01, 37.12], [-1.13, 5.28, 36.04], [-3.34, 4.68, 35.96], [-3.35, 7.29, 33.88], [-3.97, 3.91, 33.85], [-4.79, 5.93, 32.71], [-4.11, 8.09, 31.59], [-3.36, 4.56, 31.5], [-9.17, 7.44, 42.79], [-9.95, 3.91, 42.37], [-10.58, 6.08, 41.52], [-6.87, 5.28, 40.36], [-9.12, 4.73, 40.33], [-9.1, 7.34, 38.27], [-9.77, 3.92, 38.2], [-10.54, 6.01, 37.12], [-6.88, 5.29, 36.03], [-9.09, 4.68, 35.97], [-9.11, 7.33, 33.92], [-9.73, 3.92, 33.89], [-10.5, 5.93, 32.76], [-9.72, 8.08, 31.65], [-9.13, 4.58, 31.47]], "relaxed_positions_A": [[-6.73, 2.08, 7.61], [-4.81, 0.43, 8.3], [-4.81, 4.95, 8.35], [-6.72, 9.77, 9.43], [-6.73, 3.83, 9.54], [-4.8, 7.6, 10.29], [-4.8, 1.31, 10.57], [-6.72, 6.25, 11.32], [-6.73, 10.8, 11.66], [-4.8, 9.02, 12.34], [-6.72, 3.47, 13.34], [-4.8, 5.22, 13.99], [-4.8, 0.68, 14.27], [-6.72, 6.98, 15.11], [-6.72, 1.95, 15.36], [-4.8, 9.27, 16.01], [-4.8, 4.24, 16.26], [-6.72, 10.54, 17.11], [-6.72, 6.0, 17.38], [-4.8, 7.75, 18.03], [-6.72, 2.14, 19.06], [-4.8, 0.39, 19.72], [-4.8, 4.93, 19.99], [-6.72, 9.85, 20.84], [-6.72, 3.66, 21.08], [-4.8, 7.56, 21.74], [-4.8, 1.37, 21.98], [-6.72, 6.29, 22.83], [-6.72, 10.83, 23.1], [-4.8, 9.08, 23.75], [-6.73, 3.42, 24.82], [-4.83, 5.3, 25.45], [-4.84, 0.64, 25.81], [-6.69, 6.96, 26.65], [-6.71, 2.0, 26.83], [-4.84, 9.48, 27.6], [-4.79, 4.22, 27.71], [-6.71, 10.5, 29.16], [-6.71, 5.8, 28.95], [-4.54, 7.68, 29.46], [-2.89, 2.08, 7.61], [-0.97, 0.43, 8.3], [-0.97, 4.95, 8.35], [-2.88, 9.77, 9.43], [-2.89, 3.83, 9.54], [-0.96, 7.6, 10.29], [-0.96, 1.31, 10.57], [-2.88, 6.25, 11.32], [-2.89, 10.8, 11.66], [-0.97, 9.02, 12.34], [-2.88, 3.47, 13.34], [-0.96, 5.22, 13.99], [-0.96, 0.68, 14.27], [-2.88, 6.98, 15.11], [-2.88, 1.95, 15.36], [-0.96, 9.27, 16.01], [-0.96, 4.24, 16.26], [-2.88, 10.54, 17.11], [-2.88, 6.0, 17.38], [-0.96, 7.75, 18.03], [-2.88, 2.14, 19.06], [-0.96, 0.39, 19.72], [-0.96, 4.93, 19.99], [-2.88, 9.85, 20.84], [-2.88, 3.66, 21.08], [-0.96, 7.56, 21.74], [-0.96, 1.37, 21.98], [-2.88, 6.29, 22.83], [-2.88, 10.83, 23.1], [-0.96, 9.08, 23.75], [-2.95, 3.45, 24.73], [-0.93, 5.14, 25.3], [-0.92, 0.8, 25.65], [-2.87, 6.95, 26.34], [-2.88, 2.02, 26.79], [-0.92, 9.51, 27.14], [-0.94, 4.13, 27.55], [-2.78, 10.63, 28.44], [-2.76, 6.05, 28.64], [-0.98, 7.85, 29.04], [-10.57, 2.08, 7.61], [-8.65, 0.43, 8.3], [-8.65, 4.95, 8.35], [-10.56, 9.77, 9.43], [-10.56, 3.83, 9.54], [-8.64, 7.6, 10.29], [-8.64, 1.31, 10.57], [-10.56, 6.25, 11.32], [-10.57, 10.8, 11.66], [-8.64, 9.02, 12.34], [-10.56, 3.47, 13.34], [-8.64, 5.22, 13.99], [-8.64, 0.68, 14.27], [-10.56, 6.98, 15.11], [-10.56, 1.95, 15.36], [-8.64, 9.27, 16.01], [-8.64, 4.24, 16.26], [-10.56, 10.54, 17.11], [-10.56, 6.0, 17.38], [-8.64, 7.75, 18.03], [-10.56, 2.14, 19.06], [-8.64, 0.39, 19.72], [-8.64, 4.93, 19.99], [-10.56, 9.85, 20.84], [-10.56, 3.66, 21.08], [-8.64, 7.56, 21.74], [-8.64, 1.37, 21.98], [-10.56, 6.29, 22.83], [-10.56, 10.83, 23.1], [-8.64, 9.08, 23.75], [-10.42, 3.45, 24.77], [-8.56, 5.32, 25.48], [-8.58, 0.58, 25.85], [-10.52, 6.94, 26.43], [-10.52, 1.98, 26.8], [-8.61, 9.42, 27.77], [-8.61, 4.27, 27.76], [-10.67, 10.6, 28.6], [-10.64, 6.03, 28.71], [-8.83, 7.61, 29.63], [-0.54, 4.67, 42.81], [-1.32, 1.14, 42.39], [-1.95, 3.31, 41.53], [-9.76, 2.51, 40.38], [-0.49, 1.96, 40.34], [-0.46, 4.57, 38.28], [-1.14, 1.15, 38.22], [-1.91, 3.24, 37.13], [-9.76, 2.52, 36.06], [-0.46, 1.91, 35.99], [-0.45, 4.48, 33.95], [-1.15, 1.12, 33.91], [-1.89, 3.13, 32.74], [-1.22, 5.28, 31.85], [-0.5, 1.78, 31.44], [-6.3, 4.67, 42.81], [-7.08, 1.14, 42.39], [-7.71, 3.31, 41.53], [-4.0, 2.51, 40.38], [-6.25, 1.96, 40.34], [-6.22, 4.57, 38.28], [-6.9, 1.15, 38.22], [-7.67, 3.24, 37.13], [-4.02, 2.52, 36.05], [-6.23, 1.9, 35.96], [-6.23, 4.49, 33.91], [-6.88, 1.1, 33.78], [-7.67, 3.16, 32.71], [-6.95, 5.25, 31.67], [-6.23, 1.81, 31.49], [-3.42, 1.87, 42.81], [-4.2, 9.56, 42.39], [-4.83, 0.51, 41.53], [-1.12, 10.93, 40.38], [-3.37, 10.37, 40.34], [-3.34, 1.77, 38.28], [-4.02, 9.56, 38.22], [-4.79, 0.44, 37.13], [-1.15, 10.94, 36.07], [-3.35, 10.31, 35.97], [-3.36, 1.7, 33.92], [-4.02, 9.49, 33.81], [-4.81, 0.35, 32.7], [-4.09, 2.47, 31.82], [-3.33, 10.23, 31.59], [-0.54, 10.28, 42.81], [-1.32, 6.75, 42.39], [-1.95, 8.92, 41.53], [-9.76, 8.12, 40.38], [-0.49, 7.57, 40.34], [-0.46, 10.18, 38.28], [-1.14, 6.76, 38.22], [-1.91, 8.85, 37.13], [-9.78, 8.13, 36.06], [-0.47, 7.5, 36.0], [-0.48, 10.13, 33.97], [-1.12, 6.69, 33.93], [-1.93, 8.76, 32.79], [-1.21, 10.9, 31.88], [-0.43, 7.39, 31.77], [-9.18, 1.87, 42.81], [-9.95, 9.56, 42.39], [-10.59, 0.51, 41.53], [-6.88, 10.93, 40.38], [-9.13, 10.37, 40.34], [-9.1, 1.77, 38.28], [-9.78, 9.56, 38.22], [-10.55, 0.44, 37.13], [-6.89, 10.95, 36.04], [-9.1, 10.31, 35.98], [-9.08, 1.71, 33.93], [-9.79, 9.52, 33.86], [-10.59, 0.4, 32.82], [-9.9, 2.49, 31.85], [-9.14, 10.27, 31.66], [-6.3, 10.28, 42.81], [-7.08, 6.75, 42.39], [-7.71, 8.92, 41.53], [-4.0, 8.12, 40.38], [-6.25, 7.57, 40.34], [-6.22, 10.18, 38.28], [-6.9, 6.76, 38.22], [-7.67, 8.85, 37.13], [-4.01, 8.13, 36.04], [-6.22, 7.51, 36.0], [-6.21, 10.16, 33.92], [-6.9, 6.69, 33.93], [-7.7, 8.85, 32.83], [-6.92, 10.84, 31.48], [-6.31, 7.41, 31.82], [-3.42, 7.48, 42.81], [-4.2, 3.95, 42.39], [-4.83, 6.12, 41.53], [-1.12, 5.32, 40.38], [-3.37, 4.76, 40.34], [-3.34, 7.38, 38.28], [-4.02, 3.95, 38.22], [-4.79, 6.05, 37.13], [-1.13, 5.31, 36.07], [-3.34, 4.7, 35.98], [-3.36, 7.3, 33.91], [-3.99, 3.91, 33.87], [-4.79, 5.93, 32.74], [-4.13, 8.09, 31.63], [-3.36, 4.57, 31.53], [-9.18, 7.48, 42.81], [-9.95, 3.95, 42.39], [-10.59, 6.12, 41.53], [-6.88, 5.32, 40.38], [-9.13, 4.76, 40.34], [-9.1, 7.38, 38.28], [-9.78, 3.95, 38.22], [-10.55, 6.05, 37.13], [-6.89, 5.32, 36.06], [-9.1, 4.71, 35.99], [-9.12, 7.32, 33.94], [-9.74, 3.9, 33.89], [-10.5, 5.92, 32.77], [-9.73, 8.06, 31.69], [-9.12, 4.55, 31.48]], "largest_force_eV_per_A": 0.059}, "run_times": ["structure search with the learned potential PET-MAD and D3 (240 atoms): 577 s on 16 vCPUs (AMD EPYC).", "r²SCAN+rVV10 potentials and edges of a bulk crystal in our DFT code (20 atoms): 6 s on 16 vCPUs (AMD EPYC).", "HSE06 band edges of a bulk crystal in our DFT code (20 atoms): 18 s on 16 vCPUs (AMD EPYC).", "r²SCAN+rVV10 relaxation of a slab in our DFT code, 3 runs (120 to 240 atoms): 161 to 982 s each on 16 vCPUs (AMD EPYC).", "r²SCAN+rVV10 single point of a slab in our DFT code (240 atoms): 764 s on 60 vCPUs (Intel Xeon).", "r²SCAN+rVV10 single point of a slab in our DFT code, 2 runs (120 atoms): 398 to 488 s each on 16 vCPUs (Intel Xeon)."]}